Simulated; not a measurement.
{"formula": "Pb4Sn2Ta2O13", "space_group": "Imm2", "property": "orbital make-up of the electronic states", "method": {"name": "r²SCAN, with Löwdin's projections of the states", "program": "our DFT code", "known_error": "In our tests on 61 crystals, our DFT code and VASP agreed within 0.05 eV on a centre and 1 point on a share nine times in ten, but another choice of orbitals often changes a share by 10 to 60% of itself, and typically moves a centre by 0.1 eV, or by 0.3 for an early metal's d and 0.7 for a metal's p."}, "notes": ["Our DFT code projects the states on free atoms' orbitals, made orthogonal by Löwdin's method, and our own script averages over energy, so counts and shares are approximate.", "A shell's centre is the mean energy of the middle 80% of its filled states, over all its element's atoms, and its marks are the means around their 10% and 90% points. Its count includes its share of the bonds, so a formally empty shell has one too.", "What a shell has below the lowest energy that is counted, as in the 2s bands of N, O and F, is left out, so its count can be short.", "Energies are from the valence-band top, and states are counted down to −12 eV, or −17 for Pb 6s and Sn 5s. A shell may have gaps between its marks, so its centre is a mean and needn't be a level. Weight in a distant band can pull a mark far out, and the centre too.", "The shares of the highest filled and the lowest empty state are means over any states that are degenerate with them. Those within 0.3 eV can differ, since a flatter band nearby can outweigh that state.", "The rest of the states lies in shells that aren't named, such as most elements' outer s, or in no orbital, as between the atoms. Most metals' empty p shells aren't projected on, so their neighbours' counts and shares take in part of that weight.", "These states are calculated without spin–orbit coupling, which would split Pb 6p, Sn 5p and Ta 5d.", "The remaining notes are on the crystal's structure and ground state.", "The gap in r²SCAN is typically 20 to 30% too narrow, by our tests.", "With spin–orbit coupling a gap in r²SCAN is usually too narrow, so it needn't be nearer the real one than the gap without."], "values": {"filled_shells": {"Pb 6s": {"electrons_per_atom": 1.8, "centre_eV": -5.57, "lower_mark_eV": -7.5, "upper_mark_eV": -0.5}, "Pb 6p": {"electrons_per_atom": 1.0, "centre_eV": -2.93, "lower_mark_eV": -5.2, "upper_mark_eV": -1.0}, "Sn 5s": {"electrons_per_atom": 0.6, "centre_eV": -6.44, "lower_mark_eV": -7.3, "upper_mark_eV": -4.0}, "Sn 5p": {"electrons_per_atom": 0.9, "centre_eV": -3.94, "lower_mark_eV": -5.3, "upper_mark_eV": -1.9}, "Ta 5d": {"electrons_per_atom": 2.3, "centre_eV": -3.83, "lower_mark_eV": -5.9, "upper_mark_eV": -1.6}, "O 2p": {"electrons_per_atom": 5.0, "centre_eV": -2.38, "lower_mark_eV": -5.3, "upper_mark_eV": -0.6}}, "shares_within_0.3_eV_of_the_valence_band_top_percent": {"O 2p": 73, "Pb 6s": 20, "Pb 6p": 3, "Ta 5d": 1, "the rest": 2}, "shares_within_0.3_eV_of_the_conduction_band_bottom_percent": {"Pb 6p": 69, "O 2p": 8, "Pb 6s": 5, "Sn 5p": 2, "Ta 5d": 1, "Sn 5s": 1, "the rest": 15}, "shares_of_the_highest_filled_state_percent": {"O 2p": 71, "Pb 6s": 24, "Pb 6p": 3, "the rest": 2}, "shares_of_the_lowest_empty_state_percent": {"Pb 6p": 71, "O 2p": 6, "Pb 6s": 3, "Sn 5p": 2, "Sn 5s": 1, "Ta 5d": 1, "the rest": 16}}, "structure": {"cell": {"a": 7.469, "b": 7.531, "c": 10.68}, "sites": [["Pb", "4c", 0.2569, 0, 0], ["Pb", "4d", 0, 0.2522, 0.243], ["Sn", "4c", 0.2507, 0, 0.4904], ["Ta", "4d", 0, 0.2502, 0.7412], ["O", "2a", 0, 0, 0.1169], ["O", "2a", 0, 0, 0.4113], ["O", "2a", 0, 0, 0.7938], ["O", "2b", 0, 0.5, 0.0666], ["O", "2b", 0, 0.5, 0.6716], ["O", "8e", 0.1882, 0.3053, 0.8606], ["O", "8e", 0.1945, 0.2059, 0.6136]], "relaxed_in": "r²SCAN", "starting_structure": "a guess, made by putting other elements into another crystal's structure, and relaxing or resizing it with learned potentials"}, "ground_state": {"method": "r²SCAN", "program": "our DFT code", "energy_above_hull_meV_per_atom": 0, "magnetic_order": "none"}, "run_times": {"this_property": ["Our DFT code, r²SCAN single point with density of states (21 atoms, 4×4×4 k-mesh, 9×9×9 k-mesh for the density of states): 86 s on 16 vCPUs (Intel Xeon)."]}}